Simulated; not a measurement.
{"material": "Fm-3m NiSi₂(111) on Pnma SrZnO₂(001)", "family": "metals on semiconductors and insulators", "design": {"substrate": "SrZnO2", "film": "NiSi2", "fit": 1}, "method": "One abrupt interface between two stoichiometric slabs in vacuum, at 0 K, with the film strained to the substrate. Indices are on the axes of each space group's standard setting. Each crystal was relaxed beforehand in r²SCAN+rVV10 in VASP. The learned potential PET-MAD ranked its faces and endings, and with D3 chose the arrangement, and but for magnetic metals and some other magnets set the film's thinning and inner displacements and each slab's far face, which DFT holds as they are. r²SCAN+rVV10 in our DFT code (PAW, 480 eV, dipole correction) relaxed up to 6 Å on each side of the interface, and the same atoms of each slab alone, for up to three pairs of endings. The values are those of the pair with the highest work of separation less the cost of its two cuts, which is the potential's less what the bare slabs gain in DFT. Band edges are those of the unstrained bulk crystals in HSE06, plus any spin–orbit shift from r²SCAN in VASP, lined up by the atoms' potentials in each slab's middle, and followed to the interface along any field there.", "check_against_measurements": {"summary": "The barriers were compared with published measurements on 249 pairs, whatever face was measured and with a pair's two barriers related by its measured gap, and were 0.45 eV off for electrons and 0.53 for holes (root mean square), with the largest misses on wide gaps. Their differences between two substrates under one metal beat predicting none, though for electrons only narrowly without the gaps of over 5 eV, but those between two metals on one substrate didn't: they were 0.44 eV off against 0.38, though 70% of those measured at 0.2 eV or more had the right sign. The works were compared with those of 62 pairs, mostly from liquid drops on ceramics or glass and then raised by 28% (the median by which the solid metals' calculated surface energies exceed their liquids' measured surface tensions), and were 0.76 J/m² too high on average, most of all on nitrides, SiC and diamond, and their differences were worse than predicting none (1.04 against 0.54 J/m²). The dipole is unchecked. Where two metals' barriers were calculated to differ by 0.65 eV or more, the measured difference was typically a third of that, so a ranking of metals is the calculation's, and may not hold in real contacts. The 25 electron barriers that were calculated at 0.6 eV or less, with 1.5 eV or more for holes, were 0.5 eV too low on average. About a fifth of the library was added after this comparison: most of its magnets, ordered alloys and semimetals, every crystal of over 24 atoms, and those with Pr, Nd or a noble gas. Eleven electron barriers with those metals, seven of them Cr's, were then 0.77 eV off, or 0.43 without Cr on BN, which was 2.2 eV too low. Three more were stopped unfinished.", "properties": {"electron barrier": {"bar": "missed, with an error in a change of substrate of 0.63 eV, against a bar of 0.40 and 1.31 for predicting no change", "least_change_taken_as_resolved": "0.65 eV"}, "hole barrier": {"bar": "missed, with an error in a change of substrate of 0.80 eV, against a bar of 0.40 and 1.71 for predicting no change", "least_change_taken_as_resolved": "0.8 eV"}}, "failed": {"a barrier's change between two metals on one substrate": "an error of 0.44 eV, against a bar of 0.40 and 0.38 for predicting no change", "work of separation": "an error in a change of 1.04 J/m², against a bar of 0.45 and 0.54 for predicting no change"}}, "known_limit": "Against measurements of liquid metals on crystals with a gap, this method's works of separation did worse than predicting no change. They are those of ideal, clean faces, and can be many times the measured ones, above all on diamond, SiC and nitrides.", "warnings": ["Nothing tests how far the two crystals would react in time, or whether this interface could be grown. Other faces, endings or oxygen contents can give very different values."], "caution": "Some of these results are doubtful; see the notes after them.", "substrate": {"formula": "SrZnO2", "space_group": "Pnma", "lattice_lengths_A": [5.791, 3.333, 11.318], "face": "(001)", "cells_in_the_ending": 1, "outer_planes_before_relaxing": "O, SrZn at 1.0 Å, O₂ at 2.4 Å", "on_the_relaxed_bare_face": "each element's outermost atom lies at a depth of 0.0 Å for O, 0.7 Å for Zn and 1.0 Å for Sr", "hse06_gap_eV": 3.86, "r2scan_rvv10_gap_without_spin_orbit_coupling_eV": 2.74, "spin_orbit_coupling_included": true, "bare_ionisation_energy_eV": 6.43, "bare_electron_affinity_eV": 2.57}, "film": {"formula": "NiSi2", "space_group": "Fm-3m", "lattice_lengths_A": [5.375, 5.375, 5.375], "face": "(111)", "cells_in_the_ending": 1, "outer_planes_before_relaxing": "Si, Ni at 0.8 Å, Si at 1.6 Å", "on_the_relaxed_bare_face": "each element's outermost atom lies at a depth of 0.0 Å for Si and 0.7 Å for Ni", "note": "The lattice lengths are the unstrained crystal's, and the bare levels the strained film's.", "bare_work_function_eV": 4.74}, "fit": "3 cells of NiSi₂(111) on 2 of SrZnO₂(001), with [11-2] along [010], in 38.6 Å² and 100 atoms; the film is strained by +1.6% and +1.3% in the plane and −0.8% along its normal", "values": {"electron_barrier_eV": -0.05, "hole_barrier_eV": 3.91, "work_of_separation_J_per_m2": 1.78, "shortest_distance_across_A": 1.75, "interface_dipole_eV": 2.22}, "standard_errors": {"electron_barrier_eV": 0.2, "hole_barrier_eV": 0.2, "interface_dipole_eV": 0.2}, "definitions": {"electron_barrier_eV": "The substrate's conduction edge less the Fermi level.", "hole_barrier_eV": "The Fermi level less the substrate's valence edge.", "work_of_separation_J_per_m2": "The energy to part the interface into two relaxed slabs, with the film still strained.", "shortest_distance_across_A": "The shortest distance between an atom of the substrate and one of the film.", "interface_dipole_eV": "How far joining raises the film's levels against the substrate's, from where a common vacuum level puts them.", "standard_errors": "Rough allowances for tied endings, a field in a slab, charge in r²SCAN's bands or a semimetal's gap on the k-mesh. They aren't statistical, and leave out the method's own error."}, "search": ["the learned potential PET-MAD, with D3's dispersion, relaxed 32 placings, and has a work of separation of 1.94 J/m² for this one", "SrZnO₂ ends, before relaxing and in one cell of its face, in O, SrZn at 1.0 Å, O₂ at 2.4 Å", "NiSi₂ ends, before relaxing and in one cell of its face, in Si, Ni at 0.8 Å, Si at 1.6 Å"], "other_endings": [], "bonding": "shortest distance across 1.75 Å (Si–O, the film's atom first); contacts within 1.17 times their covalent radii and 0.7 Å of both atoms' shortest: Si–O 5.2 per nm² at 1.75 Å, Si–Sr 2.6 per nm² at 2.96 Å, Ni–Sr 2.6 per nm² at 3.46 Å", "structure": {"cell_A": [[-6.666, 0.0, 0.0], [-3.333, -5.791, 0.0], [0.0, 0.0, 48.0]], "symbols": "O Zn Sr O O Sr Zn O O Zn Sr O O Sr Zn O O Zn Sr O O Sr Zn O O Zn Sr O O Sr Zn O O Zn Sr O O Sr Zn O O Zn Sr O O Sr Zn O O Zn Sr O O Sr Zn O O Zn Sr O O Sr Zn O Si Ni Si Si Ni Si Si Ni Si Si Ni Si Si Ni Si Si Ni Si Si Ni Si Si Ni Si Si Ni Si Si Ni Si Si Ni Si Si Ni Si", "substrate_atoms": 64, "positions_from_the_learned_potential_A": [[-4.17, -1.38, 7.16], [-5.83, -1.85, 7.86], [-4.17, -4.91, 8.12], [-5.83, -3.35, 9.16], [-5.83, -0.37, 9.49], [-4.17, -1.89, 10.6], [-5.83, -4.69, 10.72], [-4.16, -4.3, 11.7], [-5.83, -1.5, 12.59], [-4.17, -1.18, 13.6], [-5.83, -4.01, 13.62], [-4.17, -5.5, 14.87], [-4.17, -2.61, 15.05], [-5.83, -1.11, 16.3], [-4.17, -4.08, 16.32], [-5.83, -4.4, 17.33], [-4.17, -1.39, 18.25], [-5.83, -1.71, 19.26], [-4.17, -4.68, 19.28], [-5.83, -3.19, 20.53], [-5.83, -0.29, 20.71], [-4.17, -1.78, 21.96], [-5.83, -4.61, 21.97], [-4.17, -4.29, 22.99], [-5.83, -1.47, 23.95], [-4.18, -1.05, 24.9], [-5.84, -3.91, 24.92], [-4.15, -5.39, 26.19], [-4.1, -2.52, 26.4], [-5.84, -1.31, 27.61], [-3.98, -4.01, 27.66], [-5.8, -3.88, 28.47], [-0.83, -1.38, 7.16], [-2.5, -1.85, 7.86], [-7.5, -4.91, 8.12], [-2.5, -3.35, 9.16], [-2.5, -0.37, 9.49], [-7.5, -1.89, 10.6], [-9.16, -4.69, 10.72], [-7.5, -4.3, 11.7], [-2.5, -1.5, 12.59], [-0.83, -1.18, 13.6], [-2.5, -4.01, 13.62], [-7.5, -5.5, 14.87], [-7.5, -2.61, 15.05], [-2.5, -1.11, 16.3], [-7.5, -4.08, 16.32], [-9.17, -4.4, 17.33], [-0.83, -1.39, 18.25], [-2.5, -1.71, 19.26], [-7.5, -4.68, 19.28], [-2.5, -3.19, 20.53], [-2.5, -0.29, 20.71], [-7.5, -1.78, 21.96], [-9.17, -4.61, 21.97], [-7.5, -4.29, 22.99], [-2.5, -1.42, 23.95], [-0.82, -1.06, 24.89], [-2.5, -3.91, 24.89], [-7.53, -5.38, 26.19], [-7.57, -2.52, 26.38], [-2.52, -0.86, 27.4], [-7.64, -3.95, 27.7], [-9.13, -4.87, 28.58], [-6.73, -5.45, 40.84], [-4.51, -1.59, 40.1], [-2.28, -1.59, 39.4], [-4.51, -1.59, 37.81], [-2.28, -1.59, 37.04], [-6.72, -5.45, 36.31], [-2.28, -1.59, 34.72], [-6.73, -5.48, 34.0], [-4.53, -1.59, 33.17], [-6.72, -5.5, 31.62], [-4.56, -1.58, 30.82], [-2.21, -1.66, 30.23], [-3.4, -3.52, 40.84], [-4.51, -5.45, 40.1], [-8.95, -5.45, 39.4], [-4.51, -5.45, 37.81], [-8.95, -5.45, 37.04], [-3.39, -3.52, 36.31], [-8.95, -5.44, 34.73], [-3.41, -3.5, 33.98], [-4.5, -5.45, 33.27], [-3.41, -3.49, 31.63], [-4.5, -5.46, 31.02], [-8.98, -5.32, 30.25], [-6.73, -1.59, 40.84], [-7.84, -3.52, 40.1], [-5.61, -3.52, 39.4], [-7.84, -3.52, 37.81], [-5.62, -3.52, 37.04], [-6.72, -1.59, 36.31], [-5.62, -3.53, 34.73], [-6.72, -1.58, 34.02], [-7.83, -3.52, 33.32], [-6.74, -1.59, 31.67], [-7.8, -3.54, 31.1], [-5.66, -3.6, 30.18]], "relaxed_positions_A": [[-4.17, -1.38, 7.16], [-5.83, -1.85, 7.86], [-4.17, -4.91, 8.12], [-5.83, -3.35, 9.16], [-5.83, -0.37, 9.49], [-4.17, -1.89, 10.6], [-5.83, -4.69, 10.72], [-4.16, -4.3, 11.7], [-5.83, -1.5, 12.59], [-4.17, -1.18, 13.6], [-5.83, -4.01, 13.62], [-4.17, -5.5, 14.87], [-4.17, -2.61, 15.05], [-5.83, -1.11, 16.3], [-4.17, -4.08, 16.32], [-5.83, -4.4, 17.33], [-4.17, -1.39, 18.25], [-5.83, -1.71, 19.26], [-4.17, -4.68, 19.28], [-5.83, -3.19, 20.53], [-5.83, -0.29, 20.71], [-4.17, -1.78, 21.96], [-5.83, -4.61, 21.97], [-4.17, -4.29, 22.99], [-5.83, -1.51, 23.93], [-4.18, -1.1, 24.9], [-5.83, -3.95, 24.93], [-4.16, -5.43, 26.18], [-4.1, -2.56, 26.38], [-5.84, -1.34, 27.63], [-4.0, -4.06, 27.67], [-5.79, -3.88, 28.48], [-0.83, -1.38, 7.16], [-2.5, -1.85, 7.86], [-7.5, -4.91, 8.12], [-2.5, -3.35, 9.16], [-2.5, -0.37, 9.49], [-7.5, -1.89, 10.6], [-9.16, -4.69, 10.72], [-7.5, -4.3, 11.7], [-2.5, -1.5, 12.59], [-0.83, -1.18, 13.6], [-2.5, -4.01, 13.62], [-7.5, -5.5, 14.87], [-7.5, -2.61, 15.05], [-2.5, -1.11, 16.3], [-7.5, -4.08, 16.32], [-9.17, -4.4, 17.33], [-0.83, -1.39, 18.25], [-2.5, -1.71, 19.26], [-7.5, -4.68, 19.28], [-2.5, -3.19, 20.53], [-2.5, -0.29, 20.71], [-7.5, -1.78, 21.96], [-9.17, -4.61, 21.97], [-7.5, -4.29, 22.99], [-2.5, -1.46, 23.91], [-0.82, -1.11, 24.9], [-2.5, -3.95, 24.91], [-7.52, -5.42, 26.18], [-7.57, -2.55, 26.37], [-2.52, -0.9, 27.42], [-7.63, -3.98, 27.72], [-9.13, -4.88, 28.57], [-6.74, -5.47, 40.85], [-4.52, -1.61, 40.11], [-2.29, -1.61, 39.41], [-4.52, -1.6, 37.82], [-2.29, -1.61, 37.05], [-6.73, -5.47, 36.32], [-2.29, -1.6, 34.74], [-6.74, -5.47, 33.99], [-4.52, -1.59, 33.17], [-6.73, -5.49, 31.62], [-4.54, -1.58, 30.82], [-2.22, -1.65, 30.26], [-3.41, -3.54, 40.85], [-4.52, -5.47, 40.11], [-8.96, -5.47, 39.41], [-4.52, -5.47, 37.82], [-8.96, -5.47, 37.05], [-3.4, -3.54, 36.32], [-8.96, -5.45, 34.74], [-3.41, -3.51, 33.97], [-4.51, -5.47, 33.27], [-3.41, -3.49, 31.62], [-4.5, -5.47, 31.02], [-8.98, -5.34, 30.25], [-6.74, -1.61, 40.85], [-7.85, -3.54, 40.11], [-5.62, -3.54, 39.41], [-7.85, -3.54, 37.82], [-5.63, -3.54, 37.05], [-6.73, -1.61, 36.32], [-5.63, -3.53, 34.74], [-6.72, -1.59, 34.01], [-7.83, -3.52, 33.3], [-6.72, -1.59, 31.66], [-7.81, -3.52, 31.06], [-5.65, -3.6, 30.2]], "largest_force_eV_per_A": 0.012}, "notes_on_the_results": {"warnings": ["The Fermi level has reached r²SCAN's own conduction band, whose carriers hold it back, so the barriers are less sure. The edges are read just behind the relaxed atoms.", "A negative barrier's size isn't reliable, since the edges were corrected after the charge had settled, and the k-mesh misses the band's extremum. It means that there is little or no barrier, and that the other is about the gap."]}, "run_times": ["structure search with the learned potential PET-MAD and D3 (100 atoms): 168 s on 16 vCPUs (AMD EPYC).", "r²SCAN+rVV10 potentials and edges of a bulk crystal in our DFT code (16 atoms): 10 s on 16 vCPUs (Intel Xeon).", "HSE06 band edges of a bulk crystal in our DFT code (16 atoms): 8 s on 16 vCPUs (AMD EPYC).", "r²SCAN+rVV10 relaxation of a slab in our DFT code, 3 runs (36 to 100 atoms): 71 to 479 s each on 16 vCPUs (Intel Xeon).", "r²SCAN+rVV10 single point of a slab in our DFT code, 3 runs (36 to 100 atoms): 39 to 209 s each on 16 vCPUs (Intel Xeon)."]}